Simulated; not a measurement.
{"formula": "Ca6AlN5", "space_group": "P6_3/mcm", "property": "Seebeck coefficient against doping and temperature", "of": {"carriers": "holes"}, "method": {"name": "Boltzmann equation at a constant relaxation time, on r²SCAN's bands with spin–orbit coupling", "program": "The DFT code and BoltzTraP2 26.3.1", "known_error": "In our tests on 18 doped crystals with gaps under 1 eV in r²SCAN, it missed 76 measured coefficients by 24 μV/K in the median, and nine in ten by under 100. Our checks add no k-points between the lines that a note describes, so a value can occasionally be off by several times what they show, above all where many bands cross near an edge, as in a supercell."}, "notes": ["Each mass is that of one parabolic band with as many holes and the same conductivity or Seebeck coefficient. Those are of the holes alone, and count the undoped crystal's own among them.", "The values without an axis are for grains of all orientations side by side.", "While one sign of carrier conducts, the coefficient depends on how the relaxation time changes with energy, and not on its length. The second set of values has scattering in proportion to the density of states, which in doped crystals missed measurements by more, nearly always falling short, and sometimes had the wrong sign.", "Doping only moves the Fermi level in the static crystal's bands, which is crude at 10²¹ per cm³. Phonon drag and polarons are left out, and whether the crystal can be so doped or so heated isn't calculated."], "caution": "Some of these results are doubtful; see the notes after them.", "structure": {"cell": {"a": 6.282, "c": 12.116}, "sites": [["Ca", "12k", 0.4132, 0, 0.1232], ["Al", "2a", 0, 0, 0.25], ["N", "4d", "1/3", "2/3", 0], ["N", "6g", 0.7118, 0, 0.25]], "relaxed_in": "r²SCAN", "starting_structure": "a guess, made by putting other elements into another crystal's structure, and relaxing or resizing it with learned potentials"}, "values": {"net_doping_per_cm3": [1e+18, 1e+19, 1e+20, 1e+21], "seebeck_coefficient_microvolt_per_K": {"300 K": [654, 456, 262, 96], "600 K": [742, 548, 350, 162], "900 K": [-314, 527, 406, 214]}, "seebeck_coefficient_with_scattering_by_density_of_states_microvolt_per_K": {"300 K": [592, 394, 200, 31], "600 K": [577, 484, 287, 96], "900 K": [-557, -302, 320, 149]}, "seebeck_coefficient_by_axis_microvolt_per_K": {"a": {"300 K": [655, 457, 263, 99], "600 K": [744, 549, 351, 162], "900 K": [-203, 551, 406, 212]}, "c": {"300 K": [null, null, null, null], "600 K": [null, null, null, null], "900 K": [-515, null, null, null]}}, "conductivity_over_relaxation_time_1e18_per_ohm_m_s": {"300 K": [0.012, 0.12, 1.1, 8.6], "600 K": [0.0066, 0.066, 0.65, 5.3], "900 K": [0.023, 0.042, 0.39, 3.4]}, "conductivity_over_relaxation_time_by_axis_1e18_per_ohm_m_s": {"a": {"300 K": [0.015, 0.15, 1.5, 11], "600 K": [0.0086, 0.086, 0.84, 6.9], "900 K": [0.022, 0.054, 0.51, 4.5]}, "c": {"300 K": [null, null, null, null], "600 K": [null, null, null, null], "900 K": [0.025, null, null, null]}}, "undoped_seebeck_coefficient_microvolt_per_K": {"600 K": -654, "900 K": -477}, "undoped_seebeck_coefficient_with_scattering_by_density_of_states_microvolt_per_K": {"600 K": -772, "900 K": -502}, "undoped_seebeck_coefficient_by_axis_microvolt_per_K": {"a": {"600 K": -577, "900 K": -435}, "c": {"600 K": -774, "900 K": -540}}, "undoped_conductivity_over_relaxation_time_1e18_per_ohm_m_s": {"600 K": 0.001, "900 K": 0.04}, "undoped_conductivity_over_relaxation_time_by_axis_1e18_per_ohm_m_s": {"a": {"600 K": 0.00093, "900 K": 0.036}, "c": {"600 K": 0.0012, "900 K": 0.049}}, "undoped_carriers_of_each_sign_per_cm3": {"600 K": 1.4e+16, "900 K": 6.2e+17}, "fermi_level_below_the_valence_band_top_eV": {"300 K": [-0.13, -0.07, -0.01, 0.08], "600 K": [-0.34, -0.22, -0.1, 0.03], "900 K": [-0.56, -0.4, -0.22, -0.04]}, "conductivity_mass_in_electron_masses": {"300 K": [2.4, 2.4, 2.5, 3.3], "600 K": [4.3, 4.3, 4.4, 5.3], "900 K": [7.1, 7.1, 7.2, 8.2]}, "seebeck_mass_in_electron_masses": {"300 K": [3.5, 3.5, 3.5, 3.4], "600 K": [3.5, 3.5, 3.5, 3.4], "900 K": [3.7, 3.7, 3.7, 3.6]}, "highest_power_factor_over_relaxation_time_1e10_W_per_m_K2_s": {"300 K": 10, "600 K": 14, "900 K": 16}, "doping_at_that_power_factor_per_cm3": {"300 K": 4e+20, "600 K": 7e+20, "900 K": 1e+21}, "seebeck_coefficient_at_that_power_factor_microvolt_per_K": {"300 K": 161, "600 K": 186, "900 K": 214}, "gap_of_these_bands_eV": 0.93}, "ground_state": {"method": "r²SCAN", "program": "dft", "energy_above_hull_meV_per_atom": 8, "magnetic_order": "none"}, "notes_on_the_results": {"notes": ["The undoped crystal's own electrons and holes change the coefficient by 10 μV/K or more up to 10¹⁹ per cm³ at 900 K, and the second set's often at heavier doping and lower temperature too. Those values, of which some even have their sign reversed, hang on the gap, and on giving electrons and holes the same relaxation time. r²SCAN usually makes a gap too narrow.", "The bands have a gap of 0.93 eV, against a gap of 0.93 eV without spin–orbit coupling.", "The sums count the calculated bands' states within 1.2 eV of the band edges, with BoltzTraP2's limit on the Fermi function's argument (fd._FD_XMAX) set to 60. For the second set, our script finds the mean squared velocity at each energy in bins of 0.005 meV, on up to eight randomly shifted k-meshes.", "BoltzTraP2 interpolated the bands from 112 k-points that symmetry leaves distinct, and misses further points near the edges by about 3 meV. The crystal's lattice planes lie up to 12.1 Å apart, so each k-point near a band edge was put on a line of 12 across the zone, at right angles to those planes. As a check, the sums were repeated with lines of half as many, and with a Fourier series that is smoother from one line to the next, each time with other random shifts. That changes the given tables of Seebeck coefficients and conductivities by 4% or less, with a coefficient's size taken as at least 86 μV/K and at most 500. Any that it changes by over 5%, or doesn't give, is null, as is an axis's coefficient wherever its conductivity is. So is any mass or power factor that rests on one, or itself changes by over 10%, or whose best doping isn't settled.", "The undoped values hang on the gap, and the coefficient above all on the assumption that electrons and holes have the same relaxation time. At 600 K they hold only for a perfect crystal, since a real one's defects can outnumber so few carriers. At 300 K so few carriers cross the gap that they aren't given.", "The highest power factor is sought among the dopings of 10¹⁷ to 10²¹ per cm³ that give the coefficient the carriers' own sign, and leave the Fermi level within 0.5 eV of the gap. At 900 K it is still rising at one of those limits.", "The remaining notes are on the crystal's structure and ground state.", "At its size, the gap in r²SCAN is typically 20 to 40% too narrow, by our tests, and can be under half the real one."]}, "run_times": {"this_property": ["r²SCAN+SOC single point with band energies, 3 runs (24 atoms, 75 k-points): from 21 s (bands at 13 k-points) to 54 s (bands at 59 k-points) on 16 vCPUs (AMD EPYC), summing to 97 s.", "r²SCAN+SOC single point with band energies (24 atoms, 75 k-points, bands at 72 k-points): 53 s on 16 vCPUs (Intel Xeon).", "BoltzTraP2, band interpolation and Boltzmann transport, 3 runs (24 atoms, 24 bands): from 16 s to 20 s (both of those: 112 irreducible k-points) on 4 vCPUs (Intel Xeon), summing to 55 s.", "Together these used 44 vCPU-minutes."]}}